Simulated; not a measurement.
{"material": "WSi2", "structure_type": "C40", "space_group": "P6_222 (180)", "method": "Plane-wave PAW DFT, on a perfect, fully ordered crystal. r²SCAN, PBEsol and RPBE each relaxed it at 0 K within its space group, and searched its primitive cell for a lower electronic or magnetic state. Each keeps its own lattice. The main method is r²SCAN, whose lattice and moments any further method takes, with no such search. Spin–orbit coupling is left out unless it's named.", "conventional_cell_by_method": {"r²SCAN": {"a_A": 4.5795, "c_A": 6.6094, "gap_on_its_k_mesh_eV": 0.13}, "PBEsol": {"a_A": 4.5761, "c_A": 6.6032}, "RPBE": {"a_A": 4.6344, "c_A": 6.6725, "gap_on_its_k_mesh_eV": 0.04}}, "primitive_cell_in_r²SCAN": {"vectors_A": [[4.5795, 0.0, 0.0], [-2.2897, 3.966, 0.0], [0.0, 0.0, 6.6094]], "fractional_sites": [["Si", 0.8364, 0.6728, 0.5], ["Si", 0.1636, 0.8364, 0.8333], ["Si", 0.6728, 0.8364, 0.1667], ["Si", 0.1636, 0.3272, 0.5], ["Si", 0.8364, 0.1636, 0.8333], ["Si", 0.3272, 0.1636, 0.1667], ["W", 0.0, 0.5, 0.1667], ["W", 0.5, 0.5, 0.8333], ["W", 0.5, 0.0, 0.5]]}, "no_result": "In r²SCAN it has a gap, of 0.13 eV on its k-mesh, so no Fermi surface or metallic resistivity was calculated.", "run_times": ["r²SCAN relaxation of the crystal, with a search for lower electronic states, in the DFT code (9 atoms): 73 s on 16 vCPUs (AMD EPYC).", "PBEsol relaxation of the crystal, with a search for lower electronic states, in the DFT code (9 atoms): 42 s on 32 vCPUs (AMD EPYC).", "RPBE relaxation of the crystal, with a search for lower electronic states, in the DFT code (9 atoms): 50 s on 32 vCPUs (AMD EPYC)."]}